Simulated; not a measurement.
{"title": "Ordered monolayers of R–SO₃H (R = 1H,1H,2H,2H-perfluorodecyl) on bare Ru(0001)", "method": "Plane-wave PAW DFT in VASP 6.6.1, at 0 K with no vibrations. rev-vdW-DF2 relaxed the structures, and r²SCAN+rVV10, optB88-vdW and BEEF-vdW are single points on those. The three vdW-DFs use VASP's recommended PAW datasets at 500 eV, and r²SCAN+rVV10 harder ones at 600 eV. The single points have real-space projectors, a dipole correction and on a metal a finer mesh of k-points than the relaxations. Smearing is Gaussian, of 0.15 eV on a metal and otherwise 0.03, and energies are extrapolated to none. At each density, rigid molecules with extended chains were packed from random starts, the learned potential PET-MAD-S with D3 relaxed and varied the best of those, and DFT relaxed the lowest few. The free molecule is the lowest of up to four conformers, with its chain extended.", "known_errors": "This kind of calculation missed our marks against measured monolayers, each of which was compared at its measured density, or else at the one with the lowest energy per molecule. For 33 layers the change of work function was off by 0.5 to 0.6 eV (69 to 87%, by the functional), mostly too negative, which is about as poor as guessing one value. Only 8 of those were measured from a clean face, and there rev-vdW-DF2 was off by 0.4 eV (56%). The tilts of 22 were off by 23° (109%), mostly too large. The thicknesses of 13 were off by 18%, and the densities of 18 by 19%, both mostly too small. The energies are unchecked. A second, harder search of 55 random layers found a packing over 0.1 eV lower for 3 of them, by up to 0.3 eV (16%). It moved their changes of work function, which depend strongly on the packing, by about 0.14 eV (12%) on average, and by up to 1.6 eV. Finer k-points moved 16 layers' energies by at most 0.02 eV (0.3% on average). The layer is a perfect crystal with at most three molecules in its cell, on a flat face. So small a cell can space the heads unevenly, which overstates a layer's crowding. A real layer has disordered chains, domains and pinholes, and may rebuild the face, as thiolates do on Cu, Ag and Au by binding adatoms. The search started from the stated form of the head, with acidic protons free to move, so another form may be lower. No barrier to forming the layer, or to its falling apart, was calculated. The energies leave out the entropy that a gas loses on binding, and any solvent, so they don't by themselves say which density forms. ", "face": {"name": "bare Ru(0001)", "made": "The slab was cut from the bulk crystal, with 4 atomic layers. The lowest 2 are held at the bulk's places. It keeps the lattice constants of r²SCAN+rVV10, and was relaxed again in each layer's own cell."}, "molecule": {"formula": "C₁₀H₅F₁₇O₃S", "smiles": "OS(=O)(=O)CCC(F)(F)C(F)(F)C(F)(F)C(F)(F)C(F)(F)C(F)(F)C(F)(F)C(F)(F)F", "R": "1H,1H,2H,2H-perfluorodecyl"}, "equation": "R–SO₃H → RSO₃* + ½ H₂", "notation": "* marks what is on the face, and a negative energy is downhill from the clean face and the gas. A tilt is from the face's normal, and the thickness runs from the clean face's highest atom to each molecule's highest, both other than H, and is averaged over the cell's molecules. The change of work function is that of the vacuum level over the face, against that under the slab.", "layers": [{"molecules_per_nm²": 3.17, "area_per_molecule_Å²": 31.5, "molecules_in_the_cell": 2, "k_points": "4×8", "energy_of_the_equation_per_molecule_eV": {"rev-vdW-DF2": -2.47, "r²SCAN+rVV10": -2.96, "optB88-vdW": -2.99, "BEEF-vdW": -2.24}, "energy_per_area_in_rev-vdW-DF2_eV_per_nm²": -7.8, "change_of_work_function_eV": {"rev-vdW-DF2": -0.83, "r²SCAN+rVV10": -0.83, "optB88-vdW": -0.79, "BEEF-vdW": -0.6}, "work_function_of_the_clean_slab_eV": {"rev-vdW-DF2": 5.35, "r²SCAN+rVV10": 5.18, "optB88-vdW": 5.32, "BEEF-vdW": 5.24}, "tilt_of_each_tail_degrees": [35, 38], "thickness_Å": 14.4, "gauche_bonds_within_the_cell's_tails": 0, "each_molecule's_bonds_to_the_face_Å": ["O–Ru 2.20, O–Ru 2.21, O–Ru 2.24", "O–Ru 2.19, O–Ru 2.20, O–Ru 2.31"], "packings_relaxed_with_the_potential": 80, "DFT's_other_packings_above_it_eV_per_molecule": [0.01, 0.17]}, {"molecules_per_nm²": 2.65, "area_per_molecule_Å²": 37.8, "molecules_in_the_cell": 1, "k_points": "6×8", "energy_of_the_equation_per_molecule_eV": {"rev-vdW-DF2": -2.42, "r²SCAN+rVV10": -2.87, "optB88-vdW": -2.9, "BEEF-vdW": -2.18}, "energy_per_area_in_rev-vdW-DF2_eV_per_nm²": -6.4, "change_of_work_function_eV": {"rev-vdW-DF2": -0.79, "r²SCAN+rVV10": -0.79, "optB88-vdW": -0.75, "BEEF-vdW": -0.59}, "work_function_of_the_clean_slab_eV": {"rev-vdW-DF2": 5.35, "r²SCAN+rVV10": 5.18, "optB88-vdW": 5.33, "BEEF-vdW": 5.24}, "tilt_of_each_tail_degrees": [48], "thickness_Å": 12.8, "gauche_bonds_within_the_cell's_tails": 0, "each_molecule's_bonds_to_the_face_Å": ["O–Ru 2.18, O–Ru 2.19, O–Ru 2.31"], "packings_relaxed_with_the_potential": 79, "DFT's_other_packings_above_it_eV_per_molecule": [0.05, 0.09]}, {"molecules_per_nm²": 2.27, "area_per_molecule_Å²": 44.1, "molecules_in_the_cell": 1, "k_points": "7×7", "energy_of_the_equation_per_molecule_eV": {"rev-vdW-DF2": -2.23, "r²SCAN+rVV10": -2.66, "optB88-vdW": -2.65, "BEEF-vdW": -1.96}, "energy_per_area_in_rev-vdW-DF2_eV_per_nm²": -5.1, "change_of_work_function_eV": {"rev-vdW-DF2": -0.82, "r²SCAN+rVV10": -0.84, "optB88-vdW": -0.79, "BEEF-vdW": -0.64}, "work_function_of_the_clean_slab_eV": {"rev-vdW-DF2": 5.34, "r²SCAN+rVV10": 5.16, "optB88-vdW": 5.32, "BEEF-vdW": 5.23}, "tilt_of_each_tail_degrees": [53], "thickness_Å": 12.1, "gauche_bonds_within_the_cell's_tails": 0, "each_molecule's_bonds_to_the_face_Å": ["O–Ru 2.18, O–Ru 2.20, O–Ru 2.32"], "packings_relaxed_with_the_potential": 75, "DFT's_other_packings_above_it_eV_per_molecule": [0.05, 0.06]}], "between_the_densities": {"molecules_per_nm²_with_the_lowest_energy_per_molecule": {"rev-vdW-DF2": 3.17, "r²SCAN+rVV10": 3.17, "optB88-vdW": 3.17, "BEEF-vdW": 3.17}, "one_density_is_within_0.05_eV_of_the_lowest_in_every_method": true, "energy_of_each_added_molecule_eV": {"from 2.27 to 2.65 per nm²": {"rev-vdW-DF2": -3.5, "r²SCAN+rVV10": -4.1, "optB88-vdW": -4.4, "BEEF-vdW": -3.5}, "from 2.65 to 3.17 per nm²": {"rev-vdW-DF2": -2.7, "r²SCAN+rVV10": -3.4, "optB88-vdW": -3.5, "BEEF-vdW": -2.6}}, "note": "An added molecule's energy is a small difference between two layers, which magnifies their errors several times."}, "structure_of_one_layer": {"molecules_per_nm²": 3.17, "cell_Å": [[1.348, 11.678, 0.0], [-5.394, 0.0, 0.0], [0.0, 0.0, 42.0]], "atoms_Å": ["Ru -2.70 1.56 1.00 held", "Ru -1.35 0.78 3.13 held", "Ru -2.70 1.56 5.28", "Ru -1.34 0.78 7.34", "Ru -4.05 3.89 1.00 held", "Ru -2.70 3.11 3.13 held", "Ru -4.04 3.89 5.27", "Ru -2.70 3.12 7.30", "Ru 0.00 1.56 1.00 held", "Ru -4.05 0.78 3.13 held", "Ru 0.00 1.56 5.28", "Ru -4.05 0.78 7.34", "Ru -1.35 3.89 1.00 held", "Ru 0.00 3.11 3.13 held", "Ru -1.35 3.89 5.27", "Ru -0.00 3.11 7.35", "Ru -2.70 6.23 1.00 held", "Ru -1.35 5.45 3.13 held", "Ru -2.70 6.24 5.27", "Ru -1.36 5.48 7.33", "Ru -4.05 8.56 1.00 held", "Ru -2.70 7.79 3.13 held", "Ru -4.04 8.57 5.26", "Ru -2.71 7.81 7.31", "Ru 0.00 6.23 1.00 held", "Ru -4.05 5.45 3.13 held", "Ru 0.00 6.23 5.27", "Ru -4.03 5.48 7.34", "Ru -1.35 8.56 1.00 held", "Ru 0.00 7.79 3.13 held", "Ru -1.35 8.56 5.26", "Ru 0.02 7.81 7.30", "Ru -2.70 10.90 1.00 held", "Ru -1.35 10.12 3.13 held", "Ru -2.70 10.90 5.27", "Ru -1.35 10.08 7.35", "Ru 0.00 10.90 1.00 held", "Ru -4.05 10.12 3.13 held", "Ru 0.00 10.90 5.27", "Ru -4.05 10.08 7.31", "O -0.10 12.36 9.54", "S -1.35 11.66 9.95", "O -2.58 12.39 9.54", "O -1.37 10.22 9.58", "C -1.36 11.69 11.73", "C -1.23 13.12 12.24", "C -1.52 13.15 13.73", "F -2.86 12.88 13.95", "F -0.79 12.18 14.37", "C -1.18 14.52 14.40", "F 0.18 14.64 14.42", "F -1.68 15.52 13.61", "C -1.75 14.70 15.85", "F -3.08 14.99 15.73", "F -1.62 13.52 16.53", "C -1.08 15.83 16.69", "F -0.84 16.90 15.87", "F 0.10 15.37 17.18", "C -1.96 16.32 17.90", "F -2.53 15.23 18.49", "F -2.95 17.13 17.41", "C -1.16 17.12 18.98", "F -0.41 16.23 19.71", "F -0.32 17.99 18.34", "C -2.05 17.94 19.97", "F -3.03 17.12 20.46", "F -2.64 18.97 19.29", "C -1.29 18.56 21.19", "F -0.85 17.60 22.03", "F -0.24 19.30 20.76", "F -2.15 19.36 21.86", "H -2.31 11.22 12.03", "H -0.53 11.05 12.06", "H -0.21 13.51 12.05", "H -1.95 13.79 11.73", "O -1.22 5.50 9.52", "S -0.01 4.76 9.96", "O -0.06 3.31 9.66", "O 1.26 5.40 9.53", "C -0.03 4.96 11.74", "C 0.41 6.39 12.09", "C -0.04 6.72 13.50", "F -1.42 6.73 13.56", "F 0.41 5.76 14.39", "C 0.47 8.10 14.02", "F 1.82 8.03 14.15", "F 0.20 9.05 13.05", "C -0.18 8.59 15.37", "F -1.30 9.30 15.07", "F -0.54 7.50 16.11", "C 0.77 9.49 16.24", "F 1.26 10.47 15.43", "F 1.79 8.72 16.71", "C 0.06 10.14 17.49", "F -0.52 9.14 18.21", "F -0.91 11.00 17.06", "C 1.02 10.95 18.43", "F 1.87 10.09 19.05", "F 1.75 11.82 17.68", "C 0.26 11.78 19.53", "F -0.75 11.03 20.07", "F -0.27 12.89 18.95", "C 1.16 12.27 20.71", "F 1.57 11.24 21.48", "F 2.25 12.92 20.24", "F 0.45 13.12 21.48", "H -1.06 4.75 12.05", "H 0.64 4.20 12.17", "H 1.50 6.49 12.01", "H -0.05 7.12 11.41"]}, "run_times": ["rev-vdW-DF2 relaxation of a molecule in VASP, with the learned potential PET-MAD-S choosing the steps, 3 runs (36 atoms): 554 to 1,291 s each on 32 vCPUs (AMD EPYC).", "single points of a molecule in VASP, in rev-vdW-DF2, optB88-vdW, BEEF-vdW (36 atoms): 1,272 s on 32 vCPUs (AMD EPYC).", "single points of a molecule in VASP, in r²SCAN+rVV10 (36 atoms): 409 s on 32 vCPUs (Intel Xeon).", "rev-vdW-DF2 relaxation of a molecule in VASP, with the learned potential PET-MAD-S choosing the steps (2 atoms): 160 s on 8 vCPUs (AMD EPYC).", "single points of a molecule in VASP, in rev-vdW-DF2, optB88-vdW, BEEF-vdW (2 atoms): 206 s on 8 vCPUs (AMD EPYC).", "single points of a molecule in VASP, in r²SCAN+rVV10 (2 atoms): 183 s on 8 vCPUs (AMD EPYC).", "search over packings with the learned potential PET-MAD-S and D3 (110 atoms): 1,061 s on 32 vCPUs (AMD EPYC).", "rev-vdW-DF2 relaxation in VASP, with the learned potential PET-MAD-S choosing the steps, 9 runs (59 to 110 atoms): 1,525 to 7,213 s each on 32 vCPUs (AMD EPYC, Intel Xeon).", "rev-vdW-DF2 relaxation in VASP, with the learned potential PET-MAD-S choosing the steps, 7 runs (24 to 40 atoms): 875 to 13,200 s each on 16 vCPUs (AMD EPYC).", "single points in VASP, in rev-vdW-DF2, optB88-vdW, BEEF-vdW, 4 runs (59 to 110 atoms): 4,062 to 11,142 s each on 32 vCPUs (AMD EPYC, Intel Xeon).", "single points in VASP, in rev-vdW-DF2, optB88-vdW, BEEF-vdW, 4 runs (24 to 40 atoms): 4,356 to 14,308 s each on 16 vCPUs (AMD EPYC).", "single points in VASP, with no result as it ran out of memory: 3,491 s on 32 vCPUs (AMD EPYC).", "single points in VASP, in r²SCAN+rVV10 (110 atoms): 14,091 s on 60 vCPUs (AMD EPYC).", "single points in VASP, in rev-vdW-DF2, with spin, 3 runs (59 to 110 atoms): 926 to 2,497 s each on 32 vCPUs (AMD EPYC, Intel Xeon).", "single points in VASP, in r²SCAN+rVV10, 5 runs (24 to 63 atoms): 5,849 to 10,548 s each on 32 vCPUs (AMD EPYC, Intel Xeon).", "search over packings with the learned potential PET-MAD-S and D3, 2 runs (59 to 63 atoms): 416 to 651 s each on 16 vCPUs (AMD EPYC)."]}